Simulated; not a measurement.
{"series": "Paramagnetic pairs with Si on a site of Al in α-Al₂O₃, at the charge +1", "what_changes": "its partner (a small v is a vacancy)", "about": "These values are gathered from the members' own records, and the series may have further members that aren't given here. A pair of members is compared in the methods that have both. The methods disagree on it if two put it in opposite orders, each by more than any stated margin, and it's otherwise too close to tell if one is within that margin. Signs are counted likewise. A percentage is null where the mean size is within the margin. Agreement between methods doesn't show that they're right.", "quantities": [{"quantity": "the principal hyperfine coupling of ²⁷Al, for the shell and along the axis where it's largest in HSE06, in MHz", "methods_and_checks": ["These are calculated by DFT in VASP, in HSE06, a dielectric-dependent PBE0, r²SCAN and PBEsol, all at HSE06's static structure, with no spin–orbit coupling. Even in the hybrids, a small isotropic part can be off by tens of per cent or more for that reason, as each record's tests on radicals show. Each cell has one k-point. For the same spin density a coupling goes as 1/S. Against measured couplings, HSE06's median error in size was 7% for nuclei other than transition-metal guests' own, which passed our check, and 39% for those, which missed it: d³ and d⁵ ions were too small, and the d⁷ and d⁸ ions of Co, Ni and Cu too large."], "members": [{"member": "C_Al, S = 1/2", "HSE06": 18.7, "DD-PBE0": 17.4, "r²SCAN": 19.8, "PBEsol": 25.1}, {"member": "C_O, S = 1", "HSE06": 39.9, "DD-PBE0": 39.8, "r²SCAN": 38.8, "PBEsol": 43.7}, {"member": "Ca_Al, S = 1/2", "HSE06": -24.2, "DD-PBE0": -26.8, "r²SCAN": -19.1, "PBEsol": -15.4}, {"member": "Cl_O, S = 1/2", "note": "never the lowest charge", "HSE06": 23.2, "DD-PBE0": 22.1, "r²SCAN": 23.5, "PBEsol": 29.1}, {"member": "Ge_Al, S = 1/2", "note": "never the lowest charge", "HSE06": 9.13, "DD-PBE0": 8.6, "r²SCAN": 9.44, "PBEsol": 11.2}, {"member": "H_i, S = 1/2", "note": "never the lowest charge", "HSE06": -30.2, "DD-PBE0": -31.3, "r²SCAN": -30.6, "PBEsol": -18.0}, {"member": "Hf_Al, S = 1/2", "note": "never the lowest charge", "HSE06": 11.2, "DD-PBE0": 10.5, "r²SCAN": 11.6, "PBEsol": 14.3}, {"member": "Mg_Al, S = 1/2", "HSE06": -25.1, "DD-PBE0": -26.2, "r²SCAN": -20.9, "PBEsol": -16.0}, {"member": "N_O, S = 1/2", "HSE06": -21.7, "DD-PBE0": -22.4, "r²SCAN": -23.1, "PBEsol": -19.5}, {"member": "Si_Al, S = 1/2", "note": "never the lowest charge", "HSE06": 19.3, "DD-PBE0": 17.7, "r²SCAN": 20.5, "PBEsol": 27.4}, {"member": "Zn_Al, S = 1/2", "HSE06": -11.9, "DD-PBE0": -12.6, "r²SCAN": -10.6, "PBEsol": -9.29}, {"member": "Zr_Al, S = 1/2", "note": "a small coupling of Zr is rough; the PAW file's error in its metal's a is large; never the lowest charge", "HSE06": 29.5, "DD-PBE0": 27.8, "r²SCAN": 31.7, "PBEsol": 39.6}, {"member": "v_Al, S = 3/2", "note": "another state is close", "HSE06": -8.79, "DD-PBE0": -9.04, "r²SCAN": -7.8, "PBEsol": -7.1}], "agreement": {"margin": 1.0, "all methods": {"on_each_member's_sign": {"agree": 13, "disagree": 0}, "on_each_pair's_order": {"agree": 73, "disagree": 3, "too_close_to_tell": 2}}, "DD-PBE0 against HSE06": {"on_each_member's_sign": {"agree": 13, "disagree": 0}, "on_each_pair's_order": {"agree": 76, "disagree": 0, "too_close_to_tell": 2}, "mean_difference": -1.04, "mean_absolute_difference_as_percent_of_the_mean_size": 4.9, "mean_absolute_difference_in_changes_between_members_as_percent_of_their_mean_size": 2.7}, "r²SCAN against HSE06": {"on_each_member's_sign": {"agree": 13, "disagree": 0}, "on_each_pair's_order": {"agree": 74, "disagree": 2, "too_close_to_tell": 2}, "mean_difference": 1.09, "mean_absolute_difference_as_percent_of_the_mean_size": 7.3, "mean_absolute_difference_in_changes_between_members_as_percent_of_their_mean_size": 7.5}, "PBEsol against HSE06": {"on_each_member's_sign": {"agree": 13, "disagree": 0}, "on_each_pair's_order": {"agree": 73, "disagree": 3, "too_close_to_tell": 2}, "mean_difference": 5.85, "mean_absolute_difference_as_percent_of_the_mean_size": 27.9, "mean_absolute_difference_in_changes_between_members_as_percent_of_their_mean_size": 14.9}}}, {"quantity": "the principal hyperfine coupling of ¹⁷O, for the shell and along the axis where it's largest in HSE06, in MHz", "methods_and_checks": ["These are calculated by DFT in VASP, in HSE06, a dielectric-dependent PBE0, r²SCAN and PBEsol, all at HSE06's static structure, with no spin–orbit coupling. Even in the hybrids, a small isotropic part can be off by tens of per cent or more for that reason, as each record's tests on radicals show. Each cell has one k-point. For the same spin density a coupling goes as 1/S. Against measured couplings, HSE06's median error in size was 7% for nuclei other than transition-metal guests' own, which passed our check, and 39% for those, which missed it: d³ and d⁵ ions were too small, and the d⁷ and d⁸ ions of Co, Ni and Cu too large."], "members": [{"member": "C_Al, S = 1/2", "HSE06": -42.5, "DD-PBE0": -43.2, "r²SCAN": -49.7, "PBEsol": -38.0}, {"member": "C_O, S = 1", "HSE06": -29.6, "DD-PBE0": -30.1, "r²SCAN": -31.7, "PBEsol": -27.6}, {"member": "Ca_Al, S = 1/2", "HSE06": -224.0, "DD-PBE0": -236.0, "r²SCAN": -229.0, "PBEsol": -165.0}, {"member": "Cl_O, S = 1/2", "note": "never the lowest charge", "HSE06": -111.0, "DD-PBE0": -110.0, "r²SCAN": -111.0, "PBEsol": -117.0}, {"member": "Ge_Al, S = 1/2", "note": "never the lowest charge", "HSE06": -192.0, "DD-PBE0": -197.0, "r²SCAN": -194.0, "PBEsol": -176.0}, {"member": "H_i, S = 1/2", "note": "never the lowest charge", "HSE06": -63.8, "DD-PBE0": -64.9, "r²SCAN": -67.4, "PBEsol": -61.5}, {"member": "Hf_Al, S = 1/2", "note": "never the lowest charge", "HSE06": -98.2, "DD-PBE0": -101.0, "r²SCAN": -105.0, "PBEsol": -88.3}, {"member": "Mg_Al, S = 1/2", "HSE06": -270.0, "DD-PBE0": -293.0, "r²SCAN": -263.0, "PBEsol": -169.0}, {"member": "N_O, S = 1/2", "HSE06": -25.0, "DD-PBE0": -25.1, "r²SCAN": -28.4, "PBEsol": -25.1}, {"member": "Si_Al, S = 1/2", "note": "never the lowest charge", "HSE06": -132.0, "DD-PBE0": -131.0, "r²SCAN": -133.0, "PBEsol": -139.0}, {"member": "Zn_Al, S = 1/2", "HSE06": -97.0, "DD-PBE0": -105.0, "r²SCAN": -91.4, "PBEsol": -70.3}, {"member": "Zr_Al, S = 1/2", "note": "a small coupling of Zr is rough; the PAW file's error in its metal's a is large; never the lowest charge", "HSE06": -28.3, "DD-PBE0": -27.4, "r²SCAN": -37.2, "PBEsol": -33.2}, {"member": "v_Al, S = 3/2", "note": "another state is close", "HSE06": -97.4, "DD-PBE0": -102.0, "r²SCAN": -106.0, "PBEsol": -72.3}], "agreement": {"margin": 1.0, "all methods": {"on_each_member's_sign": {"agree": 13, "disagree": 0}, "on_each_pair's_order": {"agree": 72, "disagree": 5, "too_close_to_tell": 1}}, "DD-PBE0 against HSE06": {"on_each_member's_sign": {"agree": 13, "disagree": 0}, "on_each_pair's_order": {"agree": 75, "disagree": 1, "too_close_to_tell": 2}, "mean_difference": -4.22, "mean_absolute_difference_as_percent_of_the_mean_size": 4.3, "mean_absolute_difference_in_changes_between_members_as_percent_of_their_mean_size": 7.8}, "r²SCAN against HSE06": {"on_each_member's_sign": {"agree": 13, "disagree": 0}, "on_each_pair's_order": {"agree": 75, "disagree": 1, "too_close_to_tell": 2}, "mean_difference": -2.77, "mean_absolute_difference_as_percent_of_the_mean_size": 4.3, "mean_absolute_difference_in_changes_between_members_as_percent_of_their_mean_size": 6.4}, "PBEsol against HSE06": {"on_each_member's_sign": {"agree": 13, "disagree": 0}, "on_each_pair's_order": {"agree": 73, "disagree": 3, "too_close_to_tell": 2}, "mean_difference": 17.6, "mean_absolute_difference_as_percent_of_the_mean_size": 18.7, "mean_absolute_difference_in_changes_between_members_as_percent_of_their_mean_size": 35.0}}}]}